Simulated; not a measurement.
{"series": "Pairs of Ga on a site of Mg with a defect on a site of O in rock-salt MgO, at the charge +2", "what_changes": "the partner", "about": "These values are gathered from the members' own records, and the series may have further members that aren't given here. A pair of members is compared in the methods that have both. The methods disagree on it if two put it in opposite orders, each by more than any stated margin, and it's otherwise too close to tell if one is within that margin. Signs are counted likewise. A percentage is null where the mean size is within the margin. Agreement between methods doesn't show that they're right.", "quantities": [{"quantity": "the relaxation volume with the Fermi level tied to the conduction band's edge, in Å³", "methods_and_checks": ["Plane-wave PAW DFT, from supercells' stresses, with each method on its own lattice. Against measurements, and as a share of their mean size, HSE06 missed the volumes of 12 dopants in Si, Ge, GaAs and diamond by 20% on average, the pressure shifts of 16 levels in Si, Ge, GaAs and InP by 19%, and the traceless dipoles of 6 defects in Si and diamond by 26%, with every clear sign right. Most of those levels' shifts are largely the band's own. No other host was checked, and so no oxide or nitride."], "members": [{"member": "F on a site of O", "note": "In the search this pair lay above its separated parts at every Fermi level, so it isn't bound, and would last only while they can't move.", "HSE06": 24.5, "DD-r²SCAN": 23.9, "r²SCAN": 23.6}, {"member": "N on a site of O", "note": "In the search this pair lay above its separated parts at every Fermi level, so it isn't bound, and would last only while they can't move.", "HSE06": 26.2, "DD-r²SCAN": 26.2, "r²SCAN": 24.8}], "agreement": {"margin": 0.7, "all methods": {"on_each_member's_sign": {"agree": 2, "disagree": 0}, "on_each_pair's_order": {"agree": 1, "disagree": 0}}, "DD-r²SCAN against HSE06": {"on_each_member's_sign": {"agree": 2, "disagree": 0}, "on_each_pair's_order": {"agree": 1, "disagree": 0}, "mean_difference": -0.3, "mean_absolute_difference_as_percent_of_the_mean_size": 1.2, "mean_absolute_difference_in_changes_between_members_as_percent_of_their_mean_size": 35.3}, "r²SCAN against HSE06": {"on_each_member's_sign": {"agree": 2, "disagree": 0}, "on_each_pair's_order": {"agree": 1, "disagree": 0}, "mean_difference": -1.15, "mean_absolute_difference_as_percent_of_the_mean_size": 4.5, "mean_absolute_difference_in_changes_between_members_as_percent_of_their_mean_size": 29.4}}}]}